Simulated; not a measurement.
{"step": "SiHCl3* → SiHCl2* + Cl*", "face": "tetragonal WSi₂(112)", "method": "r²SCAN+rVV10 single points in two plane-wave PAW programs, our DFT code and VASP 6.6.1 (at 600 eV, mostly on its GW or hard potentials, with real-space projectors and from a rough start in RPBE), on a saddle and the minima on its two sides, as rev-vdW-DF2 made them from a learned potential's path. They share the slab of 84 atoms, the k-mesh and the smearing. Both values are without spin, so that they can be compared. rev-vdW-DF2 found no moment at the saddle, though r²SCAN may have a lower, magnetic state. The minima needn't be the lowest states of the reactants and products, and a star marks what is adsorbed. This tests the programs, and says nothing of the functional's own error.", "bonded": {"before": "no bond to the slab", "top": "Si to 1 Si", "after": "Si to 1 Si; Cl to 1 Si"}, "top_above_the_minimum_before_it_eV": {"our DFT code": 0.596, "VASP": 0.613, "difference": "0.017 eV, 2.8% of their mean size"}, "top_above_the_minimum_after_it_eV": {"our DFT code": 2.072, "VASP": 2.091, "difference": "0.019 eV, 0.9% of their mean size"}, "run_times": ["r²SCAN+rVV10 single point on a slab in our DFT code, with a search for lower electronic states, 3 runs (89 atoms): 150 to 163 s each on 16 vCPUs (AMD EPYC)."]}